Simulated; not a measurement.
{"formula": "RaAc2ZnS5", "space_group": "I4/mcm", "property": "Bader charges", "method": {"name": "r²SCAN+rVV10, with Bader's analysis of the density", "program": "our DFT code", "known_error": "In our tests on over 100 crystals, our DFT code's and VASP's mean charges of an element differed by 0.01 e in the median, and by about 0.3 e at most, in perchlorates, where our DFT code's match a calculation with all the electrons."}, "notes": ["Sites are numbered by element in the order of the structure's list, and are given only where an element's atoms differ by 0.05 e or more.", "A Bader charge is not an oxidation state: in a salt it's usually smaller, and in an alloy it also counts how the atoms share the space.", "Our own script averages the atoms' charges, and gives any maximum of the density on a bond between two like atoms of a non-metal or metalloid to those atoms.", "The values leave out spin–orbit coupling.", "The remaining notes are on the crystal's structure and ground state.", "Nearly all the compounds of Ra from which the hull is built are copies of like elements' compounds, so a missing competing phase is likelier than usual.", "The gap in r²SCAN+rVV10 is typically 20 to 30% too narrow, by our tests.", "With spin–orbit coupling a gap in r²SCAN+rVV10 is usually too narrow, so it needn't be nearer the real one than the gap without."], "values": {"mean_charges_e": {"Ra": 1.56, "Zn": 0.93, "Ac": 2.05, "S": -1.32}, "charges_of_unlike_sites_e": {"S1": -1.39, "S2": -1.3}, "mean_basin_volumes_Å3": {"Ra": 30.3, "Zn": 12.6, "Ac": 23.4, "S": 28.8}}, "structure": {"cell": {"a": 8.23, "c": 13.79}, "sites": [["Ra", "4a", 0, 0, 0.25], ["Zn", "4b", 0, 0.5, 0.25], ["Ac", "8h", 0.1632, 0.6632, 0], ["S", "4c", 0, 0, 0], ["S", "16l", 0.1476, 0.6476, 0.3612]], "relaxed_in": "r²SCAN+rVV10", "starting_structure": "a guess, made by putting other elements into another crystal's structure, with its cell estimated from like compounds, by learned potentials and a fit to DFT's volumes"}, "ground_state": {"method": "r²SCAN+rVV10", "program": "our DFT code", "energy_above_hull_meV_per_atom": 0, "magnetic_order": "none"}, "run_times": {"this_property": ["Our DFT code, r²SCAN+rVV10 single point with Bader charges (18 atoms, 5×5×5 k-mesh): 17 s on 16 vCPUs (Intel Xeon)."]}}